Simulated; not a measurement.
{"series": "The wires of Al3Sc (L12) along [111]", "what_changes": "the diameter, and with it the cross-section's shape and any surplus element", "about": "These values are gathered from the members' own records, and the series may have further members that aren't given here. A pair of members is compared in the methods that have both. The methods disagree on it if two put it in opposite orders, each by more than any stated margin, and it's otherwise too close to tell if one is within that margin. Signs are counted likewise. A percentage is null where the mean size is within the margin. Agreement between methods doesn't show that they're right.", "quantities": [{"quantity": "the ballistic conductance per area along [111], in 1/(fΩ m²)", "methods_and_checks": ["Plane-wave DFT in VASP, for perfect, free-standing cuts through the crystal, relaxed in r²SCAN in their shortest repeat, and scaled to each other method's lattice. Sizes are nominal. The ballistic conductance counts the open channels at 300 K, and isn't a resistivity. It hasn't been checked against measurements."], "members": [{"member": "0.46 nm, of Al5Sc2", "note": "An atom moved by 1.6 Å from the ideal cut, so this has partly rebuilt itself, and may no longer have the named faces or the crystal's packing. It has moments in r²SCAN, unlike the bulk in these runs. r²SCAN tends to overestimate a metal's moments, so they may be too large or spurious. Its moments gain only 11 meV, on few k-points, and weren't checked on denser ones, which removed some such gains in other wires. In r²SCAN a start from larger moments didn't settle or gave no result.", "r²SCAN": 0.643, "PBEsol": 0.646, "RPBE": 0.623}, {"member": "0.61 nm, of Al9Sc3", "note": "In PBEsol and RPBE the structure from r²SCAN's first relaxation is over 10 meV lower than this one, and has a conductance that differs by over a tenth. So any agreement between the methods rests on this structure. It has moments in r²SCAN, unlike the bulk in these runs. r²SCAN tends to overestimate a metal's moments, so they may be too large or spurious. The methods differ by over half on the largest moment, which is part of their spread. In r²SCAN two starts ended in different states of the spins, and this is the lowest that we found.", "r²SCAN": 0.419, "PBEsol": 0.56, "RPBE": 0.48}, {"member": "0.78 nm, of Al15Sc5", "note": "It has moments in r²SCAN, unlike the bulk in these runs. r²SCAN tends to overestimate a metal's moments, so they may be too large or spurious. Only r²SCAN's values are of a state with spin, as the other methods' final runs have none, which is part of their spread. In r²SCAN two starts ended in different states of the spins, and this is the lowest that we found.", "r²SCAN": 0.244, "PBEsol": 0.243, "RPBE": 0.236}, {"member": "0.93 nm, of Al21Sc7", "note": "It has moments in r²SCAN, unlike the bulk in these runs. r²SCAN tends to overestimate a metal's moments, so they may be too large or spurious. Only r²SCAN's values are of a state with spin, as the other methods' final runs have none, which is part of their spread. In r²SCAN two starts ended in different states of the spins, and this is the lowest that we found.", "r²SCAN": 0.234, "PBEsol": 0.264, "RPBE": 0.272}, {"member": "1.31 nm, of Al42Sc14", "r²SCAN": 0.194, "PBEsol": 0.203, "RPBE": 0.198}, {"member": "1.68 nm, of Al69Sc23", "r²SCAN": 0.201, "PBEsol": 0.197, "RPBE": 0.192}, {"member": "2.15 nm, of Al113Sc38", "r²SCAN": 0.191, "PBEsol": 0.19, "RPBE": 0.191}], "agreement": {"margin": 0.02, "all methods": {"on_each_member's_sign": {"agree": 7, "disagree": 0}, "on_each_pair's_order": {"agree": 17, "disagree": 0, "too_close_to_tell": 4}}, "PBEsol against r²SCAN": {"on_each_member's_sign": {"agree": 7, "disagree": 0}, "on_each_pair's_order": {"agree": 17, "disagree": 0, "too_close_to_tell": 4}, "mean_difference": 0.0253, "mean_absolute_difference_as_percent_of_the_mean_size": 8.9, "mean_absolute_difference_in_changes_between_members_as_percent_of_their_mean_size": 27.4}, "RPBE against r²SCAN": {"on_each_member's_sign": {"agree": 7, "disagree": 0}, "on_each_pair's_order": {"agree": 17, "disagree": 0, "too_close_to_tell": 4}, "mean_difference": 0.00943, "mean_absolute_difference_as_percent_of_the_mean_size": 6.6, "mean_absolute_difference_in_changes_between_members_as_percent_of_their_mean_size": 18.9}}}, {"quantity": "the excess energy over the bulk and any surplus element, for the nominal surface, in J/m²", "methods_and_checks": ["Plane-wave DFT in VASP, for perfect, free-standing cuts through the crystal, relaxed in r²SCAN in their shortest repeat, and scaled to each other method's lattice. Sizes are nominal. The ballistic conductance counts the open channels at 300 K, and isn't a resistivity. It hasn't been checked against measurements."], "members": [{"member": "0.46 nm, of Al5Sc2", "note": "An atom moved by 1.6 Å from the ideal cut, so this has partly rebuilt itself, and may no longer have the named faces or the crystal's packing. It has moments in r²SCAN, unlike the bulk in these runs. r²SCAN tends to overestimate a metal's moments, so they may be too large or spurious. Its moments gain only 11 meV, on few k-points, and weren't checked on denser ones, which removed some such gains in other wires. In r²SCAN a start from larger moments didn't settle or gave no result.", "r²SCAN": 1.72, "PBEsol": 1.79, "RPBE": 1.45}, {"member": "0.61 nm, of Al9Sc3", "note": "In PBEsol and RPBE the structure from r²SCAN's first relaxation is over 10 meV lower than this one, and has a conductance that differs by over a tenth. So any agreement between the methods rests on this structure. It has moments in r²SCAN, unlike the bulk in these runs. r²SCAN tends to overestimate a metal's moments, so they may be too large or spurious. The methods differ by over half on the largest moment, which is part of their spread. In r²SCAN two starts ended in different states of the spins, and this is the lowest that we found.", "r²SCAN": 1.77, "PBEsol": 1.84, "RPBE": 1.51}, {"member": "0.78 nm, of Al15Sc5", "note": "It has moments in r²SCAN, unlike the bulk in these runs. r²SCAN tends to overestimate a metal's moments, so they may be too large or spurious. Only r²SCAN's values are of a state with spin, as the other methods' final runs have none, which is part of their spread. In r²SCAN two starts ended in different states of the spins, and this is the lowest that we found.", "r²SCAN": 1.7, "PBEsol": 1.77, "RPBE": 1.43}, {"member": "0.93 nm, of Al21Sc7", "note": "It has moments in r²SCAN, unlike the bulk in these runs. r²SCAN tends to overestimate a metal's moments, so they may be too large or spurious. Only r²SCAN's values are of a state with spin, as the other methods' final runs have none, which is part of their spread. In r²SCAN two starts ended in different states of the spins, and this is the lowest that we found.", "r²SCAN": 1.69, "PBEsol": 1.75, "RPBE": 1.42}, {"member": "1.31 nm, of Al42Sc14", "r²SCAN": 1.64, "PBEsol": 1.7, "RPBE": 1.38}, {"member": "1.68 nm, of Al69Sc23", "r²SCAN": 1.63, "PBEsol": 1.7, "RPBE": 1.37}, {"member": "2.15 nm, of Al113Sc38", "r²SCAN": 1.63, "PBEsol": 1.69, "RPBE": 1.37}], "agreement": {"margin": 0.03, "all methods": {"on_each_member's_sign": {"agree": 7, "disagree": 0}, "on_each_pair's_order": {"agree": 15, "disagree": 0, "too_close_to_tell": 6}}, "PBEsol against r²SCAN": {"on_each_member's_sign": {"agree": 7, "disagree": 0}, "on_each_pair's_order": {"agree": 15, "disagree": 0, "too_close_to_tell": 6}, "mean_difference": 0.0657, "mean_absolute_difference_as_percent_of_the_mean_size": 3.9, "mean_absolute_difference_in_changes_between_members_as_percent_of_their_mean_size": 9.1}, "RPBE against r²SCAN": {"on_each_member's_sign": {"agree": 7, "disagree": 0}, "on_each_pair's_order": {"agree": 15, "disagree": 0, "too_close_to_tell": 6}, "mean_difference": -0.264, "mean_absolute_difference_as_percent_of_the_mean_size": 15.7, "mean_absolute_difference_in_changes_between_members_as_percent_of_their_mean_size": 9.1}}}]}